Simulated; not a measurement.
{"formula": "KSnCl3", "space_group": "Pnma", "property": "orbital make-up of the electronic states", "method": {"name": "r²SCAN+rVV10, with Löwdin's projections of the states", "program": "our DFT code", "known_error": "In our tests on 61 crystals, our DFT code and VASP agreed within 0.05 eV on a centre and 1 point on a share nine times in ten, but another choice of orbitals often changes a share by 10 to 60% of itself, and typically moves a centre by 0.1 eV, or by 0.3 for an early metal's d and 0.7 for a metal's p."}, "notes": ["Our DFT code projects the states on free atoms' orbitals, made orthogonal by Löwdin's method, and our own script averages over energy, so counts and shares are approximate.", "A shell's centre is the mean energy of the middle 80% of its filled states, over all its element's atoms, and its marks are the means around their 10% and 90% points. Its count includes its share of the bonds, so a formally empty shell has one too.", "Energies are from the valence-band top, and states are counted down to −17 eV. A shell may have gaps between its marks, so its centre is a mean and needn't be a level. Weight in a distant band can pull a mark far out, and the centre too.", "The shares of the highest filled and the lowest empty state are means over any states that are degenerate with them. Those within 0.3 eV can differ, since a flatter band nearby can outweigh that state.", "The rest of the states lies in shells that aren't named, such as most elements' outer s, or in no orbital, as between the atoms. Most metals' empty p shells aren't projected on, so their neighbours' counts and shares take in part of that weight.", "These states are calculated without spin–orbit coupling, which would split Sn 5p.", "The remaining notes are on the crystal's structure and ground state.", "The gap of a halide in r²SCAN+rVV10 is typically 25 to 35% too narrow, by our tests."], "caution": "The crystal's structure or ground state is in some doubt; see the notes after the results.", "structure": {"cell": {"a": 8.28, "b": 4.236, "c": 15.699}, "sites": [["K", "4c", 0.0882, 0.25, 0.1538], ["Sn", "4c", 0.3793, 0.25, 0.931], ["Cl", "4c", 0.1918, 0.25, 0.8067], ["Cl", "4c", 0.3172, 0.25, 0.5025], ["Cl", "4c", 0.4704, 0.25, 0.1539]], "relaxed_in": "r²SCAN+rVV10", "starting_structure": "a guess, made by putting other elements into a known structure and scaling its cell"}, "values": {"filled_shells": {"K 3p": {"electrons_per_atom": 6.0, "centre_eV": -12.32, "lower_mark_eV": -12.4, "upper_mark_eV": -12.3}, "Sn 5s": {"electrons_per_atom": 1.9, "centre_eV": -4.34, "lower_mark_eV": -7.6, "upper_mark_eV": -0.1}, "Sn 5p": {"electrons_per_atom": 1.5, "centre_eV": null, "lower_mark_eV": null, "upper_mark_eV": -1.2}, "Cl 3p": {"electrons_per_atom": 5.5, "centre_eV": -2.26, "lower_mark_eV": -3.9, "upper_mark_eV": -1.1}}, "shares_within_0.3_eV_of_the_valence_band_top_percent": {"Cl 3p": 61, "Sn 5s": 30, "Sn 5p": 7, "the rest": 2}, "shares_within_0.3_eV_of_the_conduction_band_bottom_percent": {"Sn 5p": 73, "Cl 3p": 12, "Sn 5s": 1, "the rest": 15}, "shares_of_the_highest_filled_state_percent": {"Cl 3p": 61, "Sn 5s": 28, "Sn 5p": 10, "the rest": 1}, "shares_of_the_lowest_empty_state_percent": {"Sn 5p": 73, "Cl 3p": 10, "Sn 5s": 1, "the rest": 16}}, "ground_state": {"method": "r²SCAN+rVV10", "program": "our DFT code", "energy_above_hull_meV_per_atom": 2, "magnetic_order": "none"}, "notes_on_the_results": {"notes": ["Part of Sn 5p lies far down, among the s bands, which pull its lower mark down to −14.6 eV, and can pull its centre too, which comes out at −4.63 eV, so neither is given as a value.", "The highest energy at which K 3p holds most of the states is −12.22 eV, and the next band begins 5.70 eV above that.", "The remaining notes are on the crystal's structure and ground state.", "The crystal's relaxation moved far from the starting structure."]}, "run_times": {"this_property": ["Our DFT code, r²SCAN+rVV10 single point with density of states (20 atoms, 54 k-points, 364-point k-mesh for the density of states): 42 s on 16 vCPUs (Intel Xeon)."]}}